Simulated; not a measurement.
{"material": "P-42₁m BaSe₃(001) on Fd-3m La₂Zr₂O₇(110)", "family": "junctions of semiconductors and insulators", "design": {"substrate": "La2Zr2O7", "film": "BaSe3", "fit": 1}, "method": "One abrupt interface between two stoichiometric slabs in vacuum, at 0 K, with the film strained to the substrate. Indices are on the axes of each space group's standard setting. Each crystal was relaxed beforehand in r²SCAN+rVV10 in VASP. The learned potential PET-MAD ranked its faces and endings, and with D3 chose the arrangement, and but for magnetic metals and some other magnets set the film's thinning and inner displacements and each slab's far face, which DFT holds as they are. r²SCAN+rVV10 in our DFT code (PAW, 480 eV, dipole correction) relaxed up to 6 Å on each side of the interface, and the same atoms of each slab alone, for up to three pairs of endings. The values are those of the pair with the highest work of separation less the cost of its two cuts, which is the potential's less what the bare slabs gain in DFT. Band edges are those of the unstrained bulk crystals in HSE06, plus any spin–orbit shift from r²SCAN in VASP, lined up by the atoms' potentials in each slab's middle, and followed to the interface along any field there.", "check_against_measurements": {"summary": "The valence offsets were compared with published measurements on 103 pairs, whatever face was measured, and the conduction offsets on 40, many of them derived from measured gaps. They were 0.91 and 0.93 eV off (root mean square). Half of the valence offsets were within 0.38 eV, but 19 missed by over 1 eV, and the worst by 3.9 eV. Sorted afterwards, those with a face that is said to be made neutral by a partly filled plane, or with a warning of a field, did no better than predicting no change, and those with a gap of over 6 eV were about 1.2 eV off. The work and the dipole are unchecked. About a fifth of the library was added after this comparison: most of its magnets, ordered alloys and semimetals, every crystal of over 24 atoms, and those with Pr, Nd or a noble gas.", "properties": {"valence offset": {"bar": "missed, with a mean error in a change of 0.92 eV, against a bar of 0.35 and 1.76 for predicting no change", "least_change_taken_as_resolved": "0.95 eV"}, "conduction offset": {"bar": "missed, with a mean error in a change of 0.70 eV, against a bar of 0.35 and 1.42 for predicting no change", "least_change_taken_as_resolved": "0.95 eV"}}}, "known_limit": "Our DFT code often warns that a k-mesh, which is shifted off Γ, lacks the crystal's symmetry. For 107 bulk crystals with that warning, the HSE06 gaps were within 0.1 eV of VASP's. Its effect on the slabs is untested.", "warnings": ["Nothing tests how far the two crystals would react in time, or whether this interface could be grown. Other faces, endings or oxygen contents can give very different values."], "caution": "Some of these results are doubtful; see the notes after them.", "substrate": {"formula": "La2Zr2O7", "space_group": "Fd-3m", "lattice_lengths_A": [10.784, 10.784, 10.784], "face": "(110)", "cells_in_the_ending": 1, "outer_planes_before_relaxing": "O₂, LaZr at 0.3 Å, O₂ at 0.7 Å, La₂Zr₂O₆ at 2.2 Å (the cut goes through a plane of O₄, and leaves it partly filled, with O₂)", "on_the_relaxed_bare_face": "each element's outermost atom lies at a depth of 0.0 Å for O, 0.2 Å for La and 0.3 Å for Zr", "hse06_gap_eV": 5.55, "r2scan_rvv10_gap_without_spin_orbit_coupling_eV": 4.49, "spin_orbit_coupling_included": true, "bare_ionisation_energy_eV": 6.65, "bare_electron_affinity_eV": 1.1}, "film": {"formula": "BaSe3", "space_group": "P-42_1m", "lattice_lengths_A": [7.308, 7.308, 4.229], "face": "(001)", "cells_in_the_ending": 1, "outer_planes_before_relaxing": "Se₂, Se at 1.3 Å, Ba₂ at 2.1 Å, Se at 2.8 Å (the cut goes through a plane of Se₄, and leaves it partly filled, with Se₂)", "on_the_relaxed_bare_face": "each element's outermost atom lies at a depth of 0.0 Å for Se and 1.8 Å for Ba", "note": "The lattice lengths are the unstrained crystal's, and the bare levels the strained film's.", "hse06_gap_eV": 1.86, "r2scan_rvv10_gap_without_spin_orbit_coupling_eV": 1.33, "spin_orbit_coupling_included": true, "bare_ionisation_energy_eV": 6.38, "bare_electron_affinity_eV": 4.52}, "fit": "3 cells of BaSe₃(001) on 2 of La₂Zr₂O₇(110), with [010] along [1-10], in 164.5 Å² and 364 atoms; the film is strained by +4.3% and −1.6% in the plane and −0.5% along its normal", "values": {"valence_offset_eV": 1.26, "conduction_offset_eV": -2.43, "work_of_separation_J_per_m2": 0.35, "shortest_distance_across_A": 2.45, "interface_dipole_eV": 0.99, "alignment": "straddling (type I), with the lower conduction edge in BaSe₃ and the higher valence edge in BaSe₃"}, "standard_errors": {}, "definitions": {"valence_offset_eV": "The film's valence edge less the substrate's.", "conduction_offset_eV": "The film's conduction edge less the substrate's.", "work_of_separation_J_per_m2": "The energy to part the interface into two relaxed slabs, with the film still strained.", "shortest_distance_across_A": "The shortest distance between an atom of the substrate and one of the film.", "interface_dipole_eV": "How far joining raises the film's levels against the substrate's, from where a common vacuum level puts them."}, "search": ["the learned potential PET-MAD, with D3's dispersion, relaxed 32 placings, and has a work of separation of 0.40 J/m² for this one", "La₂Zr₂O₇ ends, before relaxing and in one cell of its face, in O₂, LaZr at 0.3 Å, O₂ at 0.7 Å, La₂Zr₂O₆ at 2.2 Å (the cut goes through a plane of O₄, and leaves it partly filled, with O₂)", "BaSe₃ ends, before relaxing and in one cell of its face, in Se₂, Se at 1.3 Å, Ba₂ at 2.1 Å, Se at 2.8 Å (the cut goes through a plane of Se₄, and leaves it partly filled, with Se₂)"], "other_endings": [], "bonding": "shortest distance across 2.45 Å (Ba–O, the film's atom first); contacts within 1.17 times their covalent radii and 0.7 Å of both atoms' shortest: Ba–O 1.2 per nm² at 2.45–2.50 Å, Se–La 4.3 per nm² at 2.98–3.73 Å, Se–Zr 0.6 per nm² at 3.06 Å, Ba–La 0.6 per nm² at 4.11 Å, Ba–Zr 0.6 per nm² at 4.29 Å", "structure": {"cell_A": [[7.625, 0.0, 0.0], [0.0, 21.567, 0.0], [0.0, 0.0, 60.48]], "symbols": "O O La Zr O O La La Zr Zr O O O O O O O O O O La La Zr Zr O O O O La La Zr Zr O O O O O O O O O O La La Zr Zr O O O O La La Zr Zr O O O O O O O O O O La La Zr Zr O O O O La La Zr Zr O O O O O O O O O O La La Zr Zr O O O O La La Zr Zr O O O O O O O O La Zr O O O O La Zr O O La La Zr Zr O O O O O O O O O O La La Zr Zr O O O O La La Zr Zr O O O O O O O O O O La La Zr Zr O O O O La La Zr Zr O O O O O O O O O O La La Zr Zr O O O O La La Zr Zr O O O O O O O O O O La La Zr Zr O O O O La La Zr Zr O O O O O O O O La Zr O O Se Se Se Ba Ba Se Se Se Se Se Se Ba Ba Se Se Se Se Se Se Ba Ba Se Se Se Se Se Se Ba Ba Se Se Se Se Se Se Ba Ba Se Se Se Se Se Se Ba Ba Se Se Se Se Se Se Ba Ba Se Se Se Se Se Se Ba Ba Se Se Se Se Se Se Ba Ba Se Se Se Se Se Se Ba Ba Se Se Se Se Se Se Ba Ba Se Se Se Se Se Se Ba Ba Se Se Se Se Se Se Ba Ba Se Se Se Se Se Se Ba Ba Se Se Se Se Se Se Ba Ba Se Se Se Se Se Se Ba Ba Se Se Se Se Se Se Ba Ba Se Se Se Se Se Se Ba Ba Se Se Se", "substrate_atoms": 220, "positions_from_the_learned_potential_A": [[5.93, 8.13, 7.37], [1.7, 8.14, 7.37], [3.81, 9.62, 7.59], [7.62, 9.26, 7.69], [1.49, 0.01, 7.92], [6.13, 0.01, 7.92], [1.93, 6.74, 9.37], [5.7, 6.74, 9.37], [1.81, 1.2, 9.54], [5.82, 1.2, 9.53], [3.81, 8.34, 9.41], [0.0, 5.55, 9.52], [0.0, 2.13, 9.46], [3.81, 0.68, 9.24], [0.0, 8.57, 9.53], [3.81, 5.23, 9.45], [1.6, 21.53, 11.06], [2.25, 2.71, 10.91], [5.37, 2.71, 10.91], [6.03, 21.53, 11.06], [7.62, 4.05, 11.21], [3.81, 9.31, 11.45], [7.62, 9.36, 11.44], [3.81, 4.12, 11.22], [6.03, 8.11, 11.7], [5.38, 5.39, 11.73], [2.24, 5.39, 11.72], [1.6, 8.11, 11.7], [5.72, 1.35, 13.26], [1.91, 1.35, 13.26], [5.72, 6.74, 13.26], [1.91, 6.74, 13.26], [0.0, 2.7, 13.26], [3.81, 0.0, 13.26], [3.81, 7.63, 13.26], [0.0, 5.85, 13.26], [3.81, 3.16, 13.26], [0.0, 10.32, 13.26], [5.39, 5.39, 14.84], [6.05, 8.09, 14.84], [1.58, 8.09, 14.84], [2.23, 5.39, 14.84], [3.81, 9.44, 15.16], [0.0, 4.04, 15.16], [3.81, 4.04, 15.16], [0.0, 9.44, 15.16], [2.23, 2.7, 15.49], [1.58, 0.0, 15.49], [6.05, 0.0, 15.49], [5.39, 2.7, 15.49], [1.91, 6.74, 17.07], [5.72, 6.74, 17.07], [1.91, 1.35, 17.07], [5.72, 1.35, 17.07], [3.81, 8.09, 17.07], [0.0, 5.39, 17.07], [0.0, 2.23, 17.07], [3.81, 0.46, 17.07], [0.0, 8.55, 17.07], [3.81, 4.93, 17.07], [1.58, 0.0, 18.65], [2.23, 2.7, 18.65], [5.39, 2.7, 18.65], [6.05, 0.0, 18.65], [0.0, 4.04, 18.98], [3.81, 9.44, 18.98], [0.0, 9.44, 18.98], [3.81, 4.04, 18.98], [6.05, 8.09, 19.3], [5.39, 5.39, 19.3], [2.23, 5.39, 19.3], [1.58, 8.09, 19.3], [5.72, 1.35, 20.88], [1.91, 1.35, 20.88], [5.72, 6.74, 20.88], [1.91, 6.74, 20.88], [0.0, 2.7, 20.88], [3.81, 0.0, 20.88], [3.81, 7.63, 20.88], [0.0, 5.85, 20.88], [3.81, 3.16, 20.88], [0.0, 10.32, 20.88], [5.36, 5.4, 22.41], [6.02, 8.1, 22.48], [1.58, 8.16, 22.33], [2.23, 5.36, 22.38], [3.75, 9.34, 22.76], [0.03, 4.12, 22.89], [3.79, 4.1, 22.88], [0.01, 9.35, 22.75], [2.22, 2.68, 23.14], [1.62, 21.53, 23.11], [5.99, 0.02, 23.03], [5.45, 2.74, 23.1], [1.9, 6.66, 25.09], [5.6, 6.67, 24.73], [1.82, 1.24, 24.6], [5.84, 1.31, 24.54], [3.63, 8.24, 24.75], [7.59, 5.53, 24.66], [0.03, 2.21, 24.73], [3.85, 1.0, 25.01], [0.19, 8.59, 24.64], [3.75, 5.11, 24.67], [1.53, 21.44, 26.1], [6.22, 21.4, 25.86], [4.02, 9.69, 26.53], [7.57, 9.33, 26.49], [5.83, 8.26, 26.41], [1.3, 7.95, 27.12], [5.93, 18.92, 7.37], [1.7, 18.92, 7.37], [3.81, 20.41, 7.59], [7.62, 20.04, 7.69], [1.49, 10.79, 7.92], [6.13, 10.79, 7.92], [1.93, 17.53, 9.37], [5.7, 17.53, 9.37], [1.81, 11.99, 9.54], [5.82, 11.98, 9.53], [3.81, 19.12, 9.41], [0.0, 16.33, 9.52], [0.0, 12.92, 9.46], [3.81, 11.46, 9.24], [0.0, 19.35, 9.53], [3.81, 16.01, 9.45], [1.6, 10.75, 11.06], [2.25, 13.49, 10.91], [5.37, 13.5, 10.91], [6.03, 10.75, 11.06], [7.62, 14.84, 11.21], [3.81, 20.1, 11.45], [7.62, 20.14, 11.44], [3.81, 14.9, 11.22], [6.03, 18.89, 11.7], [5.38, 16.17, 11.73], [2.24, 16.17, 11.72], [1.6, 18.89, 11.7], [5.72, 12.13, 13.26], [1.91, 12.13, 13.26], [5.72, 17.52, 13.26], [1.91, 17.52, 13.26], [0.0, 13.48, 13.26], [3.81, 10.78, 13.26], [3.81, 18.41, 13.26], [0.0, 16.64, 13.26], [3.81, 13.94, 13.26], [0.0, 21.11, 13.26], [5.39, 16.18, 14.84], [6.05, 18.87, 14.84], [1.58, 18.87, 14.84], [2.23, 16.18, 14.84], [3.81, 20.22, 15.16], [0.0, 14.83, 15.16], [3.81, 14.83, 15.16], [0.0, 20.22, 15.16], [2.23, 13.48, 15.49], [1.58, 10.78, 15.49], [6.05, 10.78, 15.49], [5.39, 13.48, 15.49], [1.91, 17.52, 17.07], [5.72, 17.52, 17.07], [1.91, 12.13, 17.07], [5.72, 12.13, 17.07], [3.81, 18.87, 17.07], [0.0, 16.18, 17.07], [0.0, 13.02, 17.07], [3.81, 11.25, 17.07], [0.0, 19.33, 17.07], [3.81, 15.71, 17.07], [1.58, 10.78, 18.65], [2.23, 13.48, 18.65], [5.39, 13.48, 18.65], [6.05, 10.78, 18.65], [0.0, 14.83, 18.98], [3.81, 20.22, 18.98], [0.0, 20.22, 18.98], [3.81, 14.83, 18.98], [6.05, 18.87, 19.3], [5.39, 16.18, 19.3], [2.23, 16.18, 19.3], [1.58, 18.87, 19.3], [5.72, 12.13, 20.88], [1.91, 12.13, 20.88], [5.72, 17.52, 20.88], [1.91, 17.52, 20.88], [0.0, 13.48, 20.88], [3.81, 10.78, 20.88], [3.81, 18.41, 20.88], [0.0, 16.64, 20.88], [3.81, 13.94, 20.88], [0.0, 21.11, 20.88], [5.38, 16.23, 22.47], [6.05, 18.96, 22.33], [1.59, 18.9, 22.43], [2.24, 16.18, 22.4], [3.86, 20.04, 22.69], [0.02, 14.82, 22.94], [3.81, 14.91, 22.91], [7.61, 20.17, 22.74], [2.28, 13.5, 23.23], [1.59, 10.79, 23.08], [6.07, 10.8, 23.08], [5.39, 13.55, 23.21], [1.91, 17.52, 24.72], [5.64, 17.33, 24.96], [1.87, 12.0, 24.63], [5.82, 12.05, 24.59], [3.91, 19.05, 24.75], [7.61, 16.26, 24.67], [0.04, 12.91, 24.63], [3.85, 11.3, 24.7], [7.54, 19.21, 24.61], [3.77, 15.96, 24.69], [1.53, 10.7, 26.18], [6.09, 10.9, 26.24], [4.03, 20.63, 26.48], [0.07, 19.95, 26.43], [5.95, 18.98, 27.14], [1.54, 18.63, 26.73], [1.84, 9.82, 53.11], [6.58, 12.39, 53.11], [0.39, 11.1, 51.73], [0.39, 14.7, 51.25], [4.2, 11.12, 51.22], [4.2, 14.72, 50.39], [2.73, 13.3, 49.17], [5.69, 8.92, 49.17], [1.87, 9.73, 48.99], [6.55, 12.5, 48.99], [0.4, 11.11, 47.71], [0.4, 14.7, 46.98], [4.21, 11.12, 46.97], [4.21, 14.71, 46.23], [2.77, 13.32, 44.93], [5.66, 8.91, 44.92], [1.84, 9.72, 44.81], [6.59, 12.5, 44.81], [0.4, 11.11, 43.5], [0.4, 14.7, 42.77], [4.21, 11.12, 42.76], [4.21, 14.71, 42.03], [2.77, 13.32, 40.72], [5.66, 8.91, 40.72], [1.84, 9.72, 40.6], [6.59, 12.5, 40.6], [0.4, 11.11, 39.29], [0.4, 14.7, 38.56], [4.21, 11.12, 38.55], [4.21, 14.71, 37.82], [2.77, 13.32, 36.51], [5.66, 8.91, 36.51], [1.84, 9.72, 36.39], [6.59, 12.5, 36.39], [0.4, 11.11, 35.08], [0.4, 14.7, 34.35], [4.21, 11.12, 34.35], [4.32, 14.74, 33.51], [2.78, 13.33, 32.33], [5.58, 8.8, 32.45], [1.84, 9.6, 31.91], [6.71, 12.53, 31.95], [0.59, 11.19, 30.69], [0.71, 14.66, 29.98], [4.18, 11.26, 30.28], [4.22, 14.39, 28.93], [2.77, 12.86, 27.76], [6.49, 9.3, 29.3], [1.84, 2.63, 53.11], [6.58, 5.2, 53.11], [0.39, 3.91, 51.73], [0.39, 7.51, 51.25], [4.2, 3.93, 51.22], [4.2, 7.53, 50.39], [2.73, 6.12, 49.17], [5.69, 1.73, 49.17], [1.87, 2.54, 48.99], [6.55, 5.31, 48.99], [0.4, 3.93, 47.71], [0.4, 7.51, 46.98], [4.21, 3.93, 46.97], [4.21, 7.52, 46.23], [2.77, 6.13, 44.93], [5.66, 1.72, 44.92], [1.84, 2.53, 44.81], [6.59, 5.32, 44.81], [0.4, 3.93, 43.5], [0.4, 7.51, 42.77], [4.21, 3.93, 42.76], [4.21, 7.52, 42.03], [2.77, 6.13, 40.72], [5.66, 1.72, 40.72], [1.84, 2.53, 40.6], [6.59, 5.32, 40.6], [0.4, 3.93, 39.29], [0.4, 7.51, 38.56], [4.21, 3.93, 38.55], [4.21, 7.52, 37.82], [2.77, 6.13, 36.51], [5.66, 1.72, 36.51], [1.84, 2.53, 36.39], [6.59, 5.32, 36.39], [0.4, 3.93, 35.08], [0.4, 7.51, 34.35], [4.21, 3.93, 34.35], [4.16, 7.53, 33.84], [2.81, 6.12, 32.44], [5.66, 1.7, 32.44], [1.88, 2.6, 32.1], [6.76, 5.59, 31.74], [0.5, 3.94, 30.7], [1.29, 7.19, 29.53], [4.38, 3.95, 30.21], [4.55, 7.65, 29.29], [4.01, 5.92, 27.67], [5.32, 1.35, 28.47], [1.84, 17.01, 53.11], [6.58, 19.58, 53.11], [0.39, 18.29, 51.73], [0.39, 0.32, 51.25], [4.2, 18.31, 51.22], [4.2, 0.34, 50.39], [2.73, 20.49, 49.17], [5.69, 16.11, 49.17], [1.87, 16.91, 48.99], [6.55, 19.69, 48.99], [0.4, 18.3, 47.71], [0.4, 0.32, 46.98], [4.21, 18.3, 46.97], [4.21, 0.33, 46.23], [2.77, 20.5, 44.93], [5.66, 16.1, 44.92], [1.84, 16.91, 44.81], [6.59, 19.69, 44.81], [0.4, 18.3, 43.5], [0.4, 0.32, 42.77], [4.21, 18.3, 42.76], [4.21, 0.33, 42.03], [2.77, 20.5, 40.72], [5.66, 16.1, 40.72], [1.84, 16.91, 40.6], [6.59, 19.69, 40.6], [0.4, 18.3, 39.29], [0.4, 0.32, 38.56], [4.21, 18.3, 38.55], [4.21, 0.33, 37.82], [2.77, 20.5, 36.51], [5.66, 16.1, 36.51], [1.84, 16.91, 36.39], [6.59, 19.69, 36.39], [0.4, 18.3, 35.08], [0.4, 0.32, 34.35], [4.21, 18.3, 34.35], [4.18, 0.38, 33.85], [2.73, 20.56, 32.54], [5.83, 16.01, 32.14], [1.99, 16.84, 32.1], [6.54, 19.6, 32.06], [0.43, 18.17, 30.91], [0.34, 0.4, 30.29], [5.05, 17.88, 29.36], [4.04, 0.13, 30.15], [2.65, 20.07, 29.03], [6.04, 15.14, 27.57]], "relaxed_positions_A": [[5.93, 8.13, 7.37], [1.7, 8.14, 7.37], [3.81, 9.62, 7.59], [7.62, 9.26, 7.69], [1.49, 0.01, 7.92], [6.13, 0.01, 7.92], [1.93, 6.74, 9.37], [5.7, 6.74, 9.37], [1.81, 1.2, 9.54], [5.82, 1.2, 9.53], [3.81, 8.34, 9.41], [0.0, 5.55, 9.52], [0.0, 2.13, 9.46], [3.81, 0.68, 9.24], [0.0, 8.57, 9.53], [3.81, 5.23, 9.45], [1.6, 21.53, 11.06], [2.25, 2.71, 10.91], [5.37, 2.71, 10.91], [6.03, 21.53, 11.06], [7.62, 4.05, 11.21], [3.81, 9.31, 11.45], [7.62, 9.36, 11.44], [3.81, 4.12, 11.22], [6.03, 8.11, 11.7], [5.38, 5.39, 11.73], [2.24, 5.39, 11.72], [1.6, 8.11, 11.7], [5.72, 1.35, 13.26], [1.91, 1.35, 13.26], [5.72, 6.74, 13.26], [1.91, 6.74, 13.26], [0.0, 2.7, 13.26], [3.81, 0.0, 13.26], [3.81, 7.63, 13.26], [0.0, 5.85, 13.26], [3.81, 3.16, 13.26], [0.0, 10.32, 13.26], [5.39, 5.39, 14.84], [6.05, 8.09, 14.84], [1.58, 8.09, 14.84], [2.23, 5.39, 14.84], [3.81, 9.44, 15.16], [0.0, 4.04, 15.16], [3.81, 4.04, 15.16], [0.0, 9.44, 15.16], [2.23, 2.7, 15.49], [1.58, 0.0, 15.49], [6.05, 0.0, 15.49], [5.39, 2.7, 15.49], [1.91, 6.74, 17.07], [5.72, 6.74, 17.07], [1.91, 1.35, 17.07], [5.72, 1.35, 17.07], [3.81, 8.09, 17.07], [0.0, 5.39, 17.07], [0.0, 2.23, 17.07], [3.81, 0.46, 17.07], [0.0, 8.55, 17.07], [3.81, 4.93, 17.07], [1.58, 0.0, 18.65], [2.23, 2.7, 18.65], [5.39, 2.7, 18.65], [6.05, 0.0, 18.65], [0.0, 4.04, 18.98], [3.81, 9.44, 18.98], [0.0, 9.44, 18.98], [3.81, 4.04, 18.98], [6.05, 8.09, 19.3], [5.39, 5.39, 19.3], [2.23, 5.39, 19.3], [1.58, 8.09, 19.3], [5.72, 1.35, 20.88], [1.91, 1.35, 20.88], [5.72, 6.74, 20.88], [1.91, 6.74, 20.88], [0.0, 2.7, 20.88], [3.81, 0.0, 20.88], [3.81, 7.63, 20.88], [0.0, 5.85, 20.88], [3.81, 3.16, 20.88], [0.0, 10.32, 20.88], [5.35, 5.4, 22.42], [6.03, 8.09, 22.49], [1.59, 8.11, 22.42], [2.22, 5.4, 22.46], [3.79, 9.35, 22.75], [-0.0, 4.1, 22.87], [3.79, 4.09, 22.88], [0.01, 9.36, 22.73], [2.21, 2.69, 23.15], [1.61, 21.52, 23.14], [5.99, -0.0, 23.04], [5.44, 2.74, 23.1], [1.91, 6.68, 24.79], [5.63, 6.7, 24.74], [1.81, 1.26, 24.62], [5.83, 1.31, 24.54], [3.68, 8.25, 24.75], [7.6, 5.52, 24.67], [0.01, 2.21, 24.75], [3.83, 1.01, 25.02], [0.17, 8.62, 24.65], [3.78, 5.1, 24.68], [1.52, 21.51, 26.17], [6.21, 21.41, 25.86], [3.95, 9.64, 26.54], [7.57, 9.35, 26.49], [5.85, 8.24, 26.47], [1.38, 8.1, 27.18], [5.93, 18.92, 7.37], [1.7, 18.92, 7.37], [3.81, 20.41, 7.59], [7.62, 20.04, 7.69], [1.49, 10.79, 7.92], [6.13, 10.79, 7.92], [1.93, 17.53, 9.37], [5.7, 17.53, 9.37], [1.81, 11.99, 9.54], [5.82, 11.98, 9.53], [3.81, 19.12, 9.41], [0.0, 16.33, 9.52], [0.0, 12.92, 9.46], [3.81, 11.46, 9.24], [0.0, 19.35, 9.53], [3.81, 16.01, 9.45], [1.6, 10.75, 11.06], [2.25, 13.49, 10.91], [5.37, 13.5, 10.91], [6.03, 10.75, 11.06], [7.62, 14.84, 11.21], [3.81, 20.1, 11.45], [7.62, 20.14, 11.44], [3.81, 14.9, 11.22], [6.03, 18.89, 11.7], [5.38, 16.17, 11.73], [2.24, 16.17, 11.72], [1.6, 18.89, 11.7], [5.72, 12.13, 13.26], [1.91, 12.13, 13.26], [5.72, 17.52, 13.26], [1.91, 17.52, 13.26], [0.0, 13.48, 13.26], [3.81, 10.78, 13.26], [3.81, 18.41, 13.26], [0.0, 16.64, 13.26], [3.81, 13.94, 13.26], [0.0, 21.11, 13.26], [5.39, 16.18, 14.84], [6.05, 18.87, 14.84], [1.58, 18.87, 14.84], [2.23, 16.18, 14.84], [3.81, 20.22, 15.16], [0.0, 14.83, 15.16], [3.81, 14.83, 15.16], [0.0, 20.22, 15.16], [2.23, 13.48, 15.49], [1.58, 10.78, 15.49], [6.05, 10.78, 15.49], [5.39, 13.48, 15.49], [1.91, 17.52, 17.07], [5.72, 17.52, 17.07], [1.91, 12.13, 17.07], [5.72, 12.13, 17.07], [3.81, 18.87, 17.07], [0.0, 16.18, 17.07], [0.0, 13.02, 17.07], [3.81, 11.25, 17.07], [0.0, 19.33, 17.07], [3.81, 15.71, 17.07], [1.58, 10.78, 18.65], [2.23, 13.48, 18.65], [5.39, 13.48, 18.65], [6.05, 10.78, 18.65], [0.0, 14.83, 18.98], [3.81, 20.22, 18.98], [0.0, 20.22, 18.98], [3.81, 14.83, 18.98], [6.05, 18.87, 19.3], [5.39, 16.18, 19.3], [2.23, 16.18, 19.3], [1.58, 18.87, 19.3], [5.72, 12.13, 20.88], [1.91, 12.13, 20.88], [5.72, 17.52, 20.88], [1.91, 17.52, 20.88], [0.0, 13.48, 20.88], [3.81, 10.78, 20.88], [3.81, 18.41, 20.88], [0.0, 16.64, 20.88], [3.81, 13.94, 20.88], [0.0, 21.11, 20.88], [5.4, 16.21, 22.48], [6.04, 18.9, 22.42], [1.58, 18.9, 22.45], [2.24, 16.17, 22.41], [3.83, 20.07, 22.69], [0.04, 14.81, 22.92], [3.8, 14.89, 22.9], [7.61, 20.17, 22.74], [2.28, 13.5, 23.23], [1.6, 10.77, 23.07], [6.06, 10.77, 23.1], [5.38, 13.52, 23.22], [1.92, 17.52, 24.75], [5.66, 17.37, 24.7], [1.86, 11.99, 24.62], [5.81, 12.03, 24.59], [3.91, 19.08, 24.76], [7.63, 16.26, 24.67], [0.03, 12.89, 24.63], [3.84, 11.29, 24.72], [7.56, 19.24, 24.64], [3.78, 15.96, 24.68], [1.52, 10.77, 26.22], [6.08, 10.91, 26.27], [4.03, 20.63, 26.49], [0.09, 19.99, 26.46], [6.0, 19.14, 27.35], [1.58, 18.68, 26.77], [1.85, 9.8, 53.12], [6.59, 12.37, 53.13], [0.4, 11.09, 51.74], [0.4, 14.69, 51.26], [4.21, 11.1, 51.23], [4.21, 14.7, 50.4], [2.74, 13.29, 49.18], [5.7, 8.9, 49.18], [1.88, 9.71, 49.0], [6.56, 12.48, 49.0], [0.41, 11.1, 47.72], [0.41, 14.69, 46.99], [4.22, 11.1, 46.98], [4.22, 14.7, 46.25], [2.78, 13.3, 44.94], [5.67, 8.9, 44.94], [1.85, 9.71, 44.82], [6.6, 12.49, 44.82], [0.41, 11.1, 43.51], [0.41, 14.69, 42.78], [4.22, 11.1, 42.77], [4.22, 14.7, 42.04], [2.78, 13.3, 40.73], [5.67, 8.9, 40.73], [1.85, 9.71, 40.61], [6.6, 12.49, 40.61], [0.41, 11.1, 39.3], [0.41, 14.69, 38.57], [4.22, 11.1, 38.57], [4.22, 14.7, 37.83], [2.78, 13.3, 36.52], [5.67, 8.9, 36.52], [1.85, 9.71, 36.41], [6.6, 12.49, 36.41], [0.41, 11.1, 35.09], [0.41, 14.69, 34.36], [4.22, 11.1, 34.36], [4.32, 14.72, 33.63], [2.8, 13.35, 32.37], [5.57, 8.76, 32.47], [1.87, 9.62, 31.95], [6.72, 12.52, 32.04], [0.61, 11.22, 30.75], [0.68, 14.63, 29.98], [4.21, 11.29, 30.3], [4.25, 14.42, 29.04], [2.82, 12.91, 27.83], [6.41, 9.26, 29.31], [1.85, 2.62, 53.12], [6.59, 5.19, 53.13], [0.4, 3.9, 51.74], [0.4, 7.5, 51.26], [4.21, 3.91, 51.23], [4.21, 7.51, 50.4], [2.74, 6.1, 49.18], [5.7, 1.71, 49.18], [1.88, 2.52, 49.0], [6.56, 5.3, 49.0], [0.41, 3.91, 47.72], [0.41, 7.5, 46.99], [4.22, 3.91, 46.98], [4.22, 7.51, 46.25], [2.78, 6.11, 44.94], [5.67, 1.71, 44.94], [1.85, 2.52, 44.82], [6.6, 5.3, 44.82], [0.41, 3.91, 43.51], [0.41, 7.5, 42.78], [4.22, 3.91, 42.77], [4.22, 7.51, 42.04], [2.78, 6.11, 40.73], [5.67, 1.71, 40.73], [1.85, 2.52, 40.61], [6.6, 5.3, 40.61], [0.41, 3.91, 39.3], [0.41, 7.5, 38.57], [4.22, 3.91, 38.57], [4.22, 7.51, 37.83], [2.78, 6.11, 36.52], [5.67, 1.71, 36.52], [1.85, 2.52, 36.41], [6.6, 5.3, 36.41], [0.41, 3.91, 35.09], [0.41, 7.5, 34.36], [4.22, 3.91, 34.36], [4.15, 7.5, 33.89], [2.8, 6.12, 32.45], [5.68, 1.7, 32.49], [1.87, 2.55, 32.16], [6.74, 5.52, 31.81], [0.51, 3.91, 30.76], [1.25, 7.18, 29.44], [4.35, 3.91, 30.23], [4.56, 7.59, 29.46], [4.07, 6.0, 27.74], [5.32, 1.38, 28.46], [1.85, 16.99, 53.12], [6.59, 19.56, 53.13], [0.4, 18.28, 51.74], [0.4, 0.31, 51.26], [4.21, 18.29, 51.23], [4.21, 0.32, 50.4], [2.74, 20.48, 49.18], [5.7, 16.09, 49.18], [1.88, 16.9, 49.0], [6.56, 19.67, 49.0], [0.41, 18.29, 47.72], [0.41, 0.31, 46.99], [4.22, 18.29, 46.98], [4.22, 0.32, 46.25], [2.78, 20.49, 44.94], [5.67, 16.09, 44.94], [1.85, 16.9, 44.82], [6.6, 19.68, 44.82], [0.41, 18.29, 43.51], [0.41, 0.31, 42.78], [4.22, 18.29, 42.77], [4.22, 0.32, 42.04], [2.78, 20.49, 40.73], [5.67, 16.09, 40.73], [1.85, 16.9, 40.61], [6.6, 19.68, 40.61], [0.41, 18.29, 39.3], [0.41, 0.31, 38.57], [4.22, 18.29, 38.57], [4.22, 0.32, 37.83], [2.78, 20.49, 36.52], [5.67, 16.09, 36.52], [1.85, 16.9, 36.41], [6.6, 19.68, 36.41], [0.41, 18.29, 35.09], [0.41, 0.31, 34.36], [4.22, 18.29, 34.36], [4.22, 0.37, 33.9], [2.8, 20.58, 32.55], [5.77, 16.01, 32.24], [1.94, 16.85, 32.1], [6.56, 19.6, 32.13], [0.44, 18.23, 30.91], [0.27, 0.4, 30.27], [5.07, 17.96, 29.34], [4.09, 0.18, 30.18], [2.66, 20.14, 29.09], [6.0, 15.23, 27.64]], "largest_force_eV_per_A": 0.083}, "notes_on_the_results": {"warnings": ["La₂Zr₂O₇'s bare levels, and so the dipole, are those of its partly filled plane, and may be far from a real surface's. So may the line-up, where the crystals hardly bond.", "BaSe₃'s bare levels, and so the dipole, are those of its partly filled plane, and may be far from a real surface's. So may the line-up, where the crystals hardly bond.", "The joined cell has rearranged, moving an atom of Se in BaSe₃ by 1.5 Å, and another search could end elsewhere."]}, "run_times": ["structure search with the learned potential PET-MAD and D3 (364 atoms): 1,010 s on 16 vCPUs (AMD EPYC).", "r²SCAN+rVV10 potentials and edges of a bulk crystal in our DFT code, 2 runs (8 to 22 atoms): 6 to 9 s each on 16 vCPUs (AMD EPYC).", "HSE06 band edges of a bulk crystal in our DFT code (22 atoms): 13 s on 60 vCPUs (AMD EPYC).", "HSE06 band edges of a bulk crystal in our DFT code (8 atoms): 23 s on 16 vCPUs (AMD EPYC).", "r²SCAN+rVV10 relaxation of a slab in our DFT code (364 atoms): 2,852 s on 60 vCPUs (Intel Xeon).", "r²SCAN+rVV10 single point of a slab in our DFT code (364 atoms): 773 s on 60 vCPUs (AMD EPYC).", "r²SCAN+rVV10 relaxation of a slab in our DFT code, 2 runs (144 to 220 atoms): 312 to 345 s each on 16 vCPUs (AMD EPYC).", "r²SCAN+rVV10 single point of a slab in our DFT code, 2 runs (144 to 220 atoms): 250 to 707 s each on 16 vCPUs (AMD EPYC, Intel Xeon)."]}